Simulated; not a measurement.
{"subject": "Segregation of Ga to the Σ7 (321)[-111] symmetric tilt boundary of Mo (bcc)", "series": ["Guests at the Σ7 (321)[-111] symmetric tilt boundary of Mo (bcc), in which the guest changes", "Ga at the grain boundaries of Mo (bcc), in which the boundary changes", "Ga at the Σ7 (321)[-111] symmetric tilt boundary of bcc metals, in which the host changes"], "method": "Plane-wave PAW r²SCAN, at a cutoff of 450 eV, with no spin–orbit coupling, zero-point energy or entropy. The periodic cell has 150 sites and one guest for every 0.93 nm² of the boundary, 9.3 Å from its images. Its size is fixed, and its second boundary, whose atoms are held, is 12.9 Å away. The learned potential PET-MAD proposed forms at the boundary from 24 starts. r²SCAN relaxed 7 of those forms, mostly the likeliest to be lowest. The perfect crystal, in a cell of 128 sites, was searched likewise. The starts had the guest both on sites and in holes, and an atom that it replaces goes to the perfect crystal. A guest beside a vacancy wasn't tried, and a large one may lie lower there. Relaxations ran to 0.015 eV/Å, looser than the program's default, on 4 k-points with a Gaussian smearing of 0.25 eV. Each energy is a single point on 26 k-points, at a smearing of 0.15 eV, with a search for lower electronic states, extrapolated to no smearing. In those the program solves a few k-points and interpolates to the rest, which isn't its default, and the search's trials take a coarser mesh. The other cells' meshes are about as dense. The other methods are such single points on r²SCAN's lowest structures, scaled to their own volume of Mo: PBEsol (300 eV, lengths × 0.9932) and RPBE (300 eV, lengths × 1.008). Neighbours are an element's atoms up to 1.25 times as far as its nearest. A segregation energy is a form's energy less that of the guest's lowest form in the perfect crystal, so a negative one means that the boundary binds it. Whether the guest would dissolve or precipitate isn't tested.", "known_errors": "In our tests on 14 cases in metals, twice the area moved the lowest segregation energy by 0.04 eV on average (6% of the mean size, and at most 0.20 eV), and the change in the work of separation by 0.05 eV on average (5% of the mean size, and at most 0.39 eV). Harder searches on other potentials found a form over 0.05 eV lower, in the bulk or at the boundary, in none of 40 random cases, and on the faces in 1 of 40.", "lab_check": "This sort missed its lab check, of segregation energies in metals. Differences between guests' enthalpies in one metal were off by 0.43 eV, or 139% of their measured size. The median of three of our higher-energy boundaries stood for a polycrystal. Ours is the lowest site's energy at 0 K, while a measurement is made hot, and averages over many sites.", "clean_boundary": {"method": "r²SCAN", "crystal": "bcc", "sigma": 7, "disorientation_deg": 38.21, "energy_J_m2": 1.988, "excess_volume_A": 0.24, "work_of_separation_J_m2": 4.53, "roomiest_hole_radius_A": 2.08, "roomiest_hole_radius_in_the_bulk_A": 1.76, "repeat_in_coincidence_cells": 1, "found_by": "A search of 2,444 trials on interatomic potentials, ranked by the learned PET-MAD, varied the grains' slide, the boundary's number of atoms and its repeat, at the crystal's composition. r²SCAN relaxed the lowest candidates, and this is the lowest of those that ended soundly, or the simplest that ties with it."}, "in_the_perfect_crystal": [{"form": "in place of Mo", "r²SCAN": {"site_without_the_guest": {"neighbours": "14 Mo at a mean 2.91 Å", "Voronoi_volume_A3": 15.6}, "guest_to_neighbours_A": {"Mo": [2.76, 2.76, 2.76, 2.76, 2.76, 2.76, 2.76, 2.76, 3.11, 3.11, 3.11, 3.11, 3.11, 3.11]}, "guest_Voronoi_volume_A3": 15.9, "largest_move_of_the_host_A": 0.04, "guest_Bader_charge_e": -0.21}}], "at_the_boundary": [{"form": "in place of Mo, 0.5 Å from the plane (the tightest site)", "such_places_per_nm2": 5.38, "r²SCAN": {"site_without_the_guest": {"neighbours": "11 Mo at a mean 2.80 Å", "Voronoi_volume_A3": 15.5}, "guest_to_neighbours_A": {"Mo": [2.55, 2.58, 2.66, 2.71, 2.75, 2.75, 2.76, 2.86, 2.95, 3.01, 3.03, 3.15]}, "guest_Voronoi_volume_A3": 15.4, "largest_move_of_the_host_A": 0.1, "guest_Bader_charge_e": -0.38, "segregation_energy_eV": -0.7}}, {"form": "in place of Mo, 1.8 Å from the plane", "such_places_per_nm2": 5.38, "r²SCAN": {"site_without_the_guest": {"neighbours": "11 Mo at a mean 2.80 Å", "Voronoi_volume_A3": 15.7}, "guest_to_neighbours_A": {"Mo": [2.57, 2.57, 2.69, 2.71, 2.71, 2.73, 2.77, 2.81, 2.96, 2.97, 3.01]}, "guest_Voronoi_volume_A3": 15.4, "largest_move_of_the_host_A": 0.14, "guest_Bader_charge_e": -0.35, "segregation_energy_eV": -0.62}}, {"form": "in place of Mo, 0.8 Å from the plane", "such_places_per_nm2": 5.38, "r²SCAN": {"site_without_the_guest": {"neighbours": "13 Mo at a mean 2.92 Å", "Voronoi_volume_A3": 16.4}, "guest_to_neighbours_A": {"Mo": [2.68, 2.77, 2.78, 2.79, 2.8, 2.82, 2.82, 2.83, 3.06, 3.09, 3.12, 3.16, 3.3]}, "guest_Voronoi_volume_A3": 16.7, "largest_move_of_the_host_A": 0.09, "guest_Bader_charge_e": -0.3, "segregation_energy_eV": -0.33}}, {"form": "in place of Mo, 2.0 Å from the plane", "such_places_per_nm2": 5.38, "r²SCAN": {"site_without_the_guest": {"neighbours": "13 Mo at a mean 2.88 Å", "Voronoi_volume_A3": 15.7}, "guest_to_neighbours_A": {"Mo": [2.64, 2.69, 2.74, 2.75, 2.77, 2.78, 2.81, 2.83, 2.96, 3.01, 3.08, 3.09, 3.25]}, "guest_Voronoi_volume_A3": 15.9, "largest_move_of_the_host_A": 0.14, "guest_Bader_charge_e": -0.25, "segregation_energy_eV": -0.26}}, {"form": "in place of Mo, 0.9 Å from the plane (the roomiest site)", "such_places_per_nm2": 5.38, "r²SCAN": {"site_without_the_guest": {"neighbours": "12 Mo at a mean 2.96 Å", "Voronoi_volume_A3": 18.0}, "guest_to_neighbours_A": {"Mo": [2.72, 2.76, 2.77, 2.79, 2.81, 2.95, 2.96, 3.04, 3.12, 3.16, 3.32, 3.37, 3.37]}, "guest_Voronoi_volume_A3": 18.3, "largest_move_of_the_host_A": 0.1, "guest_Bader_charge_e": -0.2, "segregation_energy_eV": -0.15}}, {"form": "in place of Mo, 2.9 Å from the plane", "such_places_per_nm2": 5.38, "r²SCAN": {"site_without_the_guest": {"neighbours": "13 Mo at a mean 2.88 Å", "Voronoi_volume_A3": 15.5}, "guest_to_neighbours_A": {"Mo": [2.64, 2.67, 2.7, 2.72, 2.78, 2.81, 2.81, 2.92, 2.97, 3.0, 3.07, 3.08, 3.24]}, "guest_Voronoi_volume_A3": 15.8, "largest_move_of_the_host_A": 0.07, "guest_Bader_charge_e": -0.23, "segregation_energy_eV": -0.12}}], "lowest_form": {"segregation_energy_eV": {"r²SCAN": -0.7, "PBEsol": -0.62, "RPBE": -0.58}, "agreement": "The methods agree on the sign. In r²SCAN, PBEsol and RPBE the boundary binds the guest. They span 0.12 eV, or 17% of the largest."}, "cohesion": {"method": "The cell is parted at the weakest cut that was found for the clean boundary (others may be as weak) by 13 Å of vacuum, with a dipole correction, and relaxed. The change in the work of separation is the guest's energy on the faces less that in its lowest form at the boundary (Rice and Wang's measure), so a positive one strengthens it and a negative one embrittles it. This is ideal brittle parting, with no plasticity, and it matters only as far as the guest gathers there. r²SCAN relaxed 3 of the potential's forms on the faces.", "lab_check": "This sort passed its lab check, of the sign of a guest's effect on cohesion in metals. Most of those measurements are loose, and the size of the change is unchecked.", "with_the_guest_in_its_lowest_form_on_or_just_under_either_face": {"form": "in place of Mo, in the outermost plane of a face", "r²SCAN": {"site_without_the_guest": {"neighbours": "8 Mo at a mean 2.80 Å"}, "guest_to_neighbours_A": {"Mo": [2.69, 2.73, 2.76, 2.78, 2.8, 3.02, 3.07, 3.09]}, "largest_move_of_the_host_A": 0.08, "guest_Bader_charge_e": -0.34, "change_in_work_function_eV": 0.05, "segregation_energy_eV": -1.57}, "change_in_work_of_separation_eV_per_guest": {"r²SCAN": -0.87, "PBEsol": -0.9, "RPBE": -0.91}, "at_this_coverage": {"r²SCAN": {"J_m2": -0.15, "percent_of_the_clean_work": -3.3}}, "agreement": "The methods agree on the sign. In r²SCAN, PBEsol and RPBE it lowers the work of separation of the boundary. They span 0.04 eV, or 4% of the largest."}, "with_the_guest_left_where_that_cut_finds_it": "the same form"}, "structure": {"about": "The lowest form at the boundary, relaxed in r²SCAN, in Å, from the guest outwards. The boundary is normal to z.", "cell": [[7.276, 6.806, 0.0], [-6.367, 6.806, 0.0], [0.0, 0.0, 25.746]], "atoms": "Ga 0.00 0.00 0.00; Mo -1.01 -0.22 -2.33; Mo -0.92 -0.54 2.35; Mo 0.95 2.00 1.47; Mo 2.71 0.02 -0.02; Mo 0.92 2.24 -1.29; Mo 0.99 -2.55 0.29; Mo -2.76 0.00 -0.03; Mo 1.69 -0.21 -2.30; Mo 1.79 -0.52 2.29; Mo -1.78 1.95 1.45; Mo -1.76 -2.45 0.34; Mo -1.81 2.23 -1.30; Mo -0.04 -2.62 -2.93; Mo 0.02 1.45 3.97; Mo 0.00 -2.92 3.06; Mo -0.05 1.80 -3.87; Mo 0.05 4.30 0.37; Mo -3.64 -0.54 2.33; Mo -3.71 -0.20 -2.35; Mo 3.66 1.99 1.47; Mo 3.64 2.25 -1.32; Mo 3.69 -2.51 0.36; Mo 2.69 -2.62 -2.89; Mo -2.77 -2.62 -2.91; Mo 0.86 -0.65 -4.72; Mo -0.92 -4.58 -1.34; Mo 0.92 -1.00 4.80; Mo -2.71 1.45 3.96; Mo 2.73 -2.92 3.04; Mo -2.73 -2.92 3.06; Mo -0.91 3.89 3.07; Mo 2.75 1.45 3.97; Mo 2.68 1.80 -3.86; Mo 4.47 -0.20 -2.33; Mo -2.76 1.81 -3.87; Mo 1.81 -4.57 -1.32; Mo -0.90 -4.82 1.46; Mo 2.78 4.31 0.35; Mo 4.55 -0.53 2.32; Mo -1.86 -0.66 -4.74; Mo -4.53 1.97 1.46; Mo -0.95 4.19 -2.89; Mo -1.81 -1.00 4.81; Mo 1.81 3.89 3.07; Mo 1.78 4.19 -2.91; Mo 5.43 0.01 -0.03; Mo -5.50 0.02 -0.03; Mo 3.58 -0.65 -4.71; Mo 3.64 -0.99 4.78; Mo 0.87 -5.00 -3.88; Mo -0.96 -3.06 -5.52; Mo 1.77 -3.06 -5.52; Mo -0.95 1.32 -6.38; Mo -1.86 -5.00 -3.87; Mo -0.91 0.95 6.48; Mo 0.91 3.39 5.62; Mo -4.59 -0.65 -4.74; Mo -0.91 -3.42 5.62; Mo -4.53 -0.99 4.80; Mo 0.86 3.74 -5.51; Mo 0.92 -5.35 3.96; Mo 1.77 1.31 -6.38; Mo 0.92 6.28 2.32; Mo 1.82 0.94 6.48; Mo -1.82 3.39 5.62; Mo 1.82 -3.41 5.61; Mo -6.44 -0.20 -2.34; Mo -1.80 -5.36 3.96; Mo -1.87 3.74 -5.51; Mo -3.69 -3.07 -5.52; Mo -0.04 -1.13 -7.24; Mo -3.64 0.94 6.48; Mo -3.68 1.31 -6.39; Mo 0.00 -1.49 7.34; Mo 3.64 3.39 5.62; Mo 0.01 5.81 4.80; Mo -0.05 6.15 -4.73; Mo 2.68 -1.13 -7.24; Mo -2.77 -1.12 -7.25; Mo 4.50 1.32 -6.38; Mo 4.55 0.94 6.48; Mo 2.73 -1.49 7.35; Mo -2.73 -1.49 7.35; Mo -0.05 -5.49 -6.39; Mo -0.01 2.91 8.13; Mo -0.05 3.26 -8.06; Mo 0.00 -5.86 6.48; Mo 0.86 -3.54 -8.06; Mo 0.85 0.83 -8.90; Mo -1.87 -3.54 -8.06; Mo 0.89 0.43 8.99; Mo 2.72 2.90 8.13; Mo -2.74 2.91 8.13; Mo 0.90 -3.90 8.13; Mo 2.67 3.26 -8.06; Mo 5.41 -1.12 -7.24; Mo -0.91 5.32 7.34; Mo -1.87 0.82 -8.90; Mo -2.78 3.27 -8.06; Mo -5.50 -1.13 -7.24; Mo -1.83 0.43 8.99; Mo -1.83 -3.90 8.13; Mo 1.82 5.32 7.35; Mo 3.58 0.82 -8.90; Mo 3.62 0.43 8.99; Mo -0.94 -1.61 -9.80; Mo -4.60 0.83 -8.90; Mo 1.79 -1.61 -9.80; Mo -4.56 0.43 8.99; Mo -0.93 -1.95 9.97; Mo 1.79 -1.95 9.96; Mo -3.67 -1.61 -9.80; Mo -0.97 -5.98 -8.90; Mo -3.66 -1.95 9.96; Mo -0.89 2.44 10.52; Mo 4.51 -1.61 -9.80; Mo -0.95 2.81 -10.54; Mo 1.84 2.44 10.52; Mo 6.35 0.43 8.99; Mo 1.78 2.81 -10.54; Mo 4.52 -1.94 9.96; Mo 0.88 4.86 9.96; Mo 0.88 5.20 -9.80; Mo -0.04 -3.99 -10.54; Mo 0.02 -4.36 10.52; Mo -3.62 2.44 10.52; Mo -0.04 0.32 -11.39; Mo -3.68 2.81 -10.54; Mo -0.06 0.02 11.56; Mo -2.77 -3.99 -10.54; Mo -2.71 -4.36 10.52; Mo 2.69 0.32 -11.39; Mo -2.77 0.32 -11.39; Mo 2.67 0.02 11.56; Mo -2.79 0.02 11.56; Mo 5.42 0.32 -11.39; Mo -5.50 0.32 -11.39; Mo 0.84 -2.00 -12.50; Mo 5.40 0.02 11.56; Mo -1.89 -2.00 -12.50; Mo -5.52 0.02 11.56; Mo 0.91 2.29 12.84; Mo 3.57 -2.00 -12.50; Mo -1.82 2.29 12.84; Mo -0.07 4.80 -12.50; Mo -4.62 -2.00 -12.50; Mo 3.63 2.29 12.84; Mo -0.91 -4.52 12.84; Mo 1.81 -4.52 12.84"}, "run_times": ["relaxations with the learned potential PET-MAD, which propose the guest's sites, 3 runs (128 to 150 atoms): 101 to 151 s each on 16 vCPUs (AMD EPYC).", "r²SCAN relaxation, 13 runs (128 to 150 atoms): 177 to 785 s each on 8 vCPUs (AMD EPYC, AMD EPYC 9755, Intel Xeon).", "r²SCAN single point, with a search for lower electronic states, in the DFT code, 9 runs (128 to 150 atoms): 340 to 3,131 s each on 16 vCPUs (AMD EPYC, AMD EPYC 9755, Intel Xeon).", "PBEsol stresses of the perfect crystal, for its lattice, in the DFT code (1 atoms): 5 s on 16 vCPUs (AMD EPYC).", "PBEsol single point, with a search for lower electronic states, in the DFT code, 4 runs (128 to 150 atoms): 144 to 615 s each on 16 vCPUs (AMD EPYC, Intel Xeon).", "RPBE stresses of the perfect crystal, for its lattice, in the DFT code (1 atoms): 4 s on 16 vCPUs (AMD EPYC).", "RPBE single point, with a search for lower electronic states, in the DFT code, 4 runs (128 to 150 atoms): 100 to 591 s each on 16 vCPUs (AMD EPYC, Intel Xeon).", "r²SCAN single point, with a search for lower electronic states, in the DFT code, 2 runs (150 atoms): 36 to 58 s each on one H200.", "PBEsol single point, with a search for lower electronic states, in the DFT code, 2 runs (150 atoms): 22 to 25 s each on one H200.", "RPBE single point, with a search for lower electronic states, in the DFT code, 2 runs (150 atoms): 26 to 27 s each on one H200.", "r²SCAN relaxation (150 atoms): 15 s on one H200.", "r²SCAN relaxation, 4 runs (150 to 151 atoms): 409 to 582 s each on 16 vCPUs (AMD EPYC, Intel Xeon)."]}